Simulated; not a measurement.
{"film": "amorphous In–Ga oxide (In:Ga = 1:1)", "defect": "one F in place of an O", "series": "F atoms in place of O in amorphous In–Ga oxide (In:Ga = 1:1), from site to site", "method": "Plane-wave PAW DFT in our DFT code, at the one k-point (¼, ¼, ¼) and at the film's own fixed lattice. r²SCAN found the structures, with the middle of a smooth cutoff at 330 eV in the searches and then at 540 eV. HSE06, DD-PBE0 and HISS are single points at those structures, at 510 eV. DD-PBE0 has 1/ε∞ = 0.275 of exact exchange, by the film's calculated ε∞, and HISS is a double range-separated hybrid. An even number of electrons was relaxed without spin, and then tested for a lower magnetic state in r²SCAN, but not in the hybrids. \"HSE06, relaxed\" is no single point, but has each structure converged again in HSE06. At each charge DFT relaxed starting structures about the site. Where a first round of those gave a form of the wanted sort, with an even number of electrons, a learned potential proposed more. The lowest form of that sort was taken, which needn't be the lowest in the cell. Where hops were searched, it then settled, step by step, into any lower minimum that it reaches with its charge kept, either over less than 0.2 eV or, if that minimum is no hop away, by a way no higher than its lowest hop. The film wasn't annealed about it. At +1 it's the ion F⁻ at the chosen O's site, or within 2.5 Å of it. At −1, r²SCAN searched for a form that traps two further electrons on metals, of which one lies within 4.2 Å of that site or of the ion. Where there is none, or the level (+1/−1) lies over the conduction edge, it's a shallow donor as far as this search shows, and any such trap is at most metastable. Its starts had the ion at or beside its site, so that form and level are for an ion that has had no time to diffuse away. Parting into a neutral vacancy and a distant ion is often lower, and is estimated apart, where both were calculated. That adds the vacancy's formation energy to that of the added ion that is its cell's lowest in r²SCAN, with no interaction or barrier. Charge 0 wasn't searched, since all three traps of one electron that we tested gave it to the band in a larger cell. A hop moves the defect by over 1.5 Å, or changes which anions are bonded to each other. It keeps its charge all the way, and in r²SCAN has a barrier back of at least 0.15 eV. Ways on which the charge leaves for a band weren't aimed at, and don't count. A move of under 2.5 Å counts only if the ion both loses a metal and gains one. Changing places with an O was hardly searched. A hop may only cross the void that it's in, and leaving that can take several times as much, so the lowest doesn't show how mobile it is. Its hops were aimed at places between the film's atoms. Most leave its own site vacant, though an O may move in. Those by way of a second vacancy, which may be far lower, weren't searched. A hop's barrier is r²SCAN's highest saddle over the start, with no zero-point energy or correction for images. Where it has several, those within 0.1 eV of that one were tested too, and some lower ones, as where its prefactor is large. Its rate adds the waiting time over any of them that lengthens the wait by a quarter or more in some method. An untested one may still be the slowest. A rate is along that one way, and counts no time in any minimum but the start. A hop's end may fall further. A single hop may be undone, so these aren't the activation energies of diffusion. Climbing-image nudged elastic bands (NEBs) ran towards the likeliest neighbouring minima. A saddle was sought at each hump, and any that converged was relaxed down both sides, until saddles, or NEBs with no hump, joined the two ends, or a few rounds had run. The lowest hops found are given, with each sort of end in turn. Rates are from harmonic transition-state theory with quantum modes and no thermal expansion, times Skodje and Truhlar's tunnelling factor for a parabolic barrier. A prefactor is one saddle's rate divided by exp(−barrier/kT), so it includes the zero-point energy, which the barrier leaves out. Every method's rate has r²SCAN's prefactor, in which any other mode within 15 cm⁻¹ of zero counts as 15. The modes are the whole cell's, at the lower cutoff. Structures and charges are r²SCAN's. A way that was still unjoined after a few rounds of NEBs was dropped, unless those put it under every joined hop, in which case more were run. In, Ga and Zn count as bonded to O, F or N within 2.65, 2.35 and 2.5 Å, and to Cl within 0.35 more. Two anions are bonded within 2.1 Å, or 2.3 with Cl. A metal's count of O leaves out an added O₂. Its bond to O is broken or made if it passes that length by 0.15 Å on both sides.", "film's_making": "The film is modelled by 8 cubic, periodic and stoichiometric cells of 180 atoms, with no surface and no hydrogen of their own. A learned potential cooled each from a melt, at 10 K/ps from 1,900 to 700 K, at no pressure. r²SCAN relaxed the cells to zero pressure, though a cube keeps a shear stress of about 1 GPa, and aged them: it put a vacancy (neutral, and +2) or a proton at each O, or a hydride beside each metal atom, relaxed, undid that and relaxed again, and kept any form that was over 0.04 eV lower with no O–O or metal–metal bond. A wider search can still find lower ones. A sputtered or ALD film isn't made so, and its structure may differ.", "known_errors": "At 14 sites of seven such defects in two compositions, r²SCAN's search was repeated with about twice the starts and paths. Two, of F and Cl in an O's place, found lower starts and hadn't ended. Of the others' 14 lowest barriers, eight stayed within 0.05 eV, and six fell, by 3 to 23%, so a lower hop is often missed. Converged again in cells four times as large, in r²SCAN at the lower cutoff, 13 barriers moved by 0.06 eV (root mean square; 4% of their mean), and one of them by about 20%. Another, which moves 26 atoms, didn't converge there. At the same structures, 94 r²SCAN barriers, none of them O₂'s, differed in VASP by 0.05 eV (root mean square; 4% of their mean), and the oxide ion's by 9%. Against the RPA at the same structures, 131 barriers of F, Cl, N₂ and the oxide ion differed by 8% in r²SCAN, 4% in HSE06, 5% in DD-PBE0 and 14% in HISS (root mean squares, over their mean of 1.3 eV). These defects' prefactors weren't tested, and nor was the harmonic approximation.", "lab_check": "We know of no measured barrier or rate that is surely this defect's, so these values are unchecked.", "cell": {"atoms": "In36 Ga36 O108", "side_Å": 13.21, "film's_density_g/cm³": 6.02}, "site": "cell 2, site 170 (In2Ga), an O that was chosen at random, apart from its cell's others, though its defect then led to a lower form of the cell", "charges": [{"charge": "+1", "start": {"it_is": "a fluoride ion", "its_anions": [{"atom": "F", "its_metals_(and_how_many_O_each_has)": "Ga at 1.94 Å (3 O), In at 2.14 Å (4 O), In at 2.44 Å (5 O)", "Bader_charge_e": -0.79}]}, "search": "18 relaxations at neighbouring places, 9 NEBs and 9 saddles, some of which may be the same", "hops": [{"hop": "F moves to another place", "its_move_Å": 3.53, "its_metals": {"kept": "In", "lost": "InGa", "gained": "In2"}, "from_its_site_at_the_start_and_the_end_Å": [0.1, 3.5], "an_O_ends_within_1_Å_of_where_it_was": false, "saddles_on_the_way": 1, "film's_change": {"furthest_move": "F by 3.53 Å", "move_over_0.5_Å": "1 F and 1 O", "bonds_broken": "1 In–O", "bonds_made": "1 In–O"}, "saddle": {"its_unstable_mode_moves_most": "F", "its_anions": [{"atom": "F", "its_metals_(and_how_many_O_each_has)": "In at 2.01 Å (4 O)", "Bader_charge_e": -0.79}], "atoms_within_3.5_Å_of_the_moving_F_xyz": "F 0.00 0.00 0.00; In 0.58 -1.14 -1.56; O -0.49 0.89 2.33; O -0.77 0.00 -2.66; In 1.36 2.06 1.33; O -2.46 1.29 -0.44; O 2.52 -0.41 -1.22; O 2.26 0.16 1.76; Ga -0.38 -0.89 2.80; Ga -1.87 1.90 1.31; O -0.26 -2.46 1.72; O -0.42 3.00 0.56; In -1.40 1.99 -2.10; O -2.84 -1.31 0.96; O 1.01 -3.06 -0.68; Ga -1.85 -2.75 0.85; Ga 3.33 -0.63 0.47", "imaginary_wavenumber_cm⁻¹": 94}, "end": {"it_is": "a fluoride ion", "its_anions": [{"atom": "F", "its_metals_(and_how_many_O_each_has)": "In at 2.20 Å (4 O), In at 2.24 Å (4 O), In at 2.40 Å (5 O)", "Bader_charge_e": -0.8}]}, "end_over_the_start_eV": {"r²SCAN": 0.92, "HSE06": 0.9, "DD-PBE0": 0.9, "HISS": 0.89, "HSE06, relaxed": 0.89}, "barrier_eV": {"r²SCAN": 1.62, "HSE06": 1.65, "DD-PBE0": 1.68, "HISS": 1.8, "HSE06, relaxed": 1.65}, "barrier's_range_across_methods": {"eV": 0.19, "percent_of_their_mean": 11}, "zero-point_change_eV": -0.02, "rates": {"100 °C": {"prefactor_THz": 16.0, "log10_of_the_rate_per_second": {"r²SCAN": -8.6, "HSE06": -9.1, "DD-PBE0": -9.4, "HISS": -11.2, "HSE06, relaxed": -9.0}, "range_in_decades": 2.5}, "250 °C": {"prefactor_THz": 15.0, "log10_of_the_rate_per_second": {"r²SCAN": -2.4, "HSE06": -2.7, "DD-PBE0": -3.0, "HISS": -4.2, "HSE06, relaxed": -2.7}, "range_in_decades": 1.8}, "400 °C": {"prefactor_THz": 15.0, "log10_of_the_rate_per_second": {"r²SCAN": 1.1, "HSE06": 0.8, "DD-PBE0": 0.6, "HISS": -0.3, "HSE06, relaxed": 0.9}, "range_in_decades": 1.4}}}], "barriers_of_the_other_hops_that_were_found,_in_r²SCAN_at_the_lower_cutoff_eV": [2.5, 2.92, 3.07, 3.43], "notes": ["r²SCAN's search also met a minimum 0.43 eV under the start, with the defect 2.7 Å away and 2 of the atoms moved by over 0.5 Å."]}], "note_on_the_runs": "A run of rough relaxations has up to four, with the time of all and the steps of the longest.", "run_times": ["rough r²SCAN relaxations of a search, in our DFT code, 5 runs (180 atoms): 462 to 1,136 s each on 4 vCPUs (AMD EPYC, Intel Xeon).", "rough r²SCAN bands, with their saddles and descents, in our DFT code, 9 runs (180 atoms): 844 to 6,899 s each on 4 vCPUs (AMD EPYC, Intel Xeon).", "r²SCAN saddle search and single point, in our DFT code (180 atoms): 268 s on 8 vCPUs (AMD EPYC).", "single points in HSE06, DD-PBE0, HISS, with the search for lower states, in our DFT code, 2 runs (180 atoms): 868 to 903 s each on 16 vCPUs (AMD EPYC).", "HSE06 saddle search and single point, in our DFT code (180 atoms): 922 s on 16 vCPUs (AMD EPYC).", "r²SCAN relaxation and single point, in our DFT code (180 atoms): 507 s on 8 vCPUs (Intel Xeon).", "HSE06 relaxation and single point, in our DFT code (180 atoms): 1,073 s on 16 vCPUs (Intel Xeon).", "the whole cell's rough r²SCAN force constants, by finite differences, in our DFT code, 2 runs (180 atoms): 255 to 291 s each on one H100."]}